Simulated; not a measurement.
{"property": "segregation of a dopant, solute or vacancy to a planar fault", "host": "Au", "host_structure": "fcc", "fault": "top of the slip by 1/6[1 1 -2] on (1 1 1)", "guest": "Zr on a site of Au", "series": ["Guests on sites of Au at the top of the slip by 1/6[1 1 -2] on (1 1 1) in fcc Au"], "definition": "A segregation energy is that of the cell with the guest at a site, less that with it at the reference, 10.8 Å from the fault's middle. A negative one means that the fault binds the guest. The crystal has slipped by 0.55 of the vector, where its energy is highest, so a negative one lowers the barrier to slip.", "method": "r²SCAN, with plane waves and PAW, in a fixed periodic cell of 108 sites, in which the faults lie 22 Å apart and the guest 10.1 Å from its images. The learned potential PET-MAD, which knows no charge, relaxed 15 starts, with the guest or its neighbours pushed off each site. r²SCAN relaxed every atom, from each ideal site, keeping each start's symmetry, with each atomic plane's centre held sideways. The plane waves faded out smoothly about a cutoff of 420 eV, with Gaussian smearing of 0.2 eV, and energies are taken to zero width. It was relaxed on 4×4×1 k-points, and its energy is on 6×6×2. The DFT code's search for lower electronic states ran on each final structure, on the coarser mesh, and included magnetic ones. PBEsol and RPBE repeated the main sites as single points on r²SCAN's structures, at 330 and 330 eV. The structures were scaled by 0.990 for PBEsol and 1.018 for RPBE, which brings the pure host to that functional's own volume. There is no spin–orbit coupling, and no vibration or temperature. Neighbours are listed out to 3.56 Å, or to 1.22 times the nearest one's distance if that is more.", "known_errors": "These segregation energies haven't been checked against measurements. Wider or longer cells, or denser k-meshes, moved the energies of ten substitutional solutes in nonmagnetic elemental metals by 0.005 eV (5%) on average, and at most by 0.02. Larger cells weren't tried in compounds. A search with three times the starts and no symmetry changed one of 13 cases drawn at random, none of them an interstitial, by over 0.01 eV. That was Ni in TiN, by 0.06, which can leave its site in several directions. A metal's expansion is an estimate, corrected by the finer mesh's stress and a guessed stiffness, and can differ by 0.05 Å from its relaxed structure's.", "segregation_energy_on_the_site_nearest_the_fault's_middle_eV": {"r2SCAN": 0.048, "PBEsol": 0.047, "RPBE": 0.051}, "agreement": "The methods agree on the sign. They span 0.004, or 8% of their mean size.", "lowest_site_near_the_fault": {"height_ang": -3.62, "segregation_energy_eV": {"r2SCAN": -0.003, "PBEsol": -0.006, "RPBE": -0.004}}, "sites": [{"height_ang": -1.23, "segregation_energy_eV": {"r2SCAN": 0.048, "PBEsol": 0.047, "RPBE": 0.051}, "r2SCAN": {"without_the_guest": {"neighbours_ang": "2 Au at 2.857, 6 Au at 2.916, 3 Au at 2.924, 1 Au at 3.462", "bader_charge_e": 0.0}, "neighbours_ang": "2 Au at 2.855, 2 Au at 2.900, 2 Au at 2.908, 2 Au at 2.913, 1 Au at 2.937, 2 Au at 2.942, 1 Au at 3.379, 1 Au at 3.500", "move_off_the_site_ang": 0.05, "bader_charge_e": 1.92, "segregation_on_the_coarser_mesh_eV": 0.022}}, {"height_ang": -3.62, "segregation_energy_eV": {"r2SCAN": -0.003, "PBEsol": -0.006, "RPBE": -0.004}, "r2SCAN": {"without_the_guest": {"neighbours_ang": "9 Au at 2.916, 3 Au at 2.924", "bader_charge_e": 0.0}, "neighbours_ang": "4 Au at 2.900, 4 Au at 2.909, 4 Au at 2.915", "move_off_the_site_ang": 0.01, "bader_charge_e": 1.91, "segregation_on_the_coarser_mesh_eV": -0.019}}, {"height_ang": -6.0, "segregation_energy_eV": {"r2SCAN": 0.005}, "r2SCAN": {"without_the_guest": {"neighbours_ang": "12 Au at 2.916", "bader_charge_e": 0.0}, "neighbours_ang": "6 Au at 2.903, 4 Au at 2.909, 2 Au at 2.913", "move_off_the_site_ang": 0.0, "bader_charge_e": 1.91, "segregation_on_the_coarser_mesh_eV": 0.004}}, {"height_ang": -8.38, "segregation_energy_eV": {"r2SCAN": 0.002}, "r2SCAN": {"without_the_guest": {"neighbours_ang": "12 Au at 2.916", "bader_charge_e": 0.0}, "neighbours_ang": "6 Au at 2.903, 6 Au at 2.910", "move_off_the_site_ang": 0.0, "bader_charge_e": 1.91, "segregation_on_the_coarser_mesh_eV": -0.001}}, {"height_ang": -10.76, "role": "the reference", "stands_at_eV": 0.0, "r2SCAN": {"without_the_guest": {"neighbours_ang": "12 Au at 2.917", "bader_charge_e": 0.0}, "neighbours_ang": "6 Au at 2.903, 6 Au at 2.910", "move_off_the_site_ang": 0.0, "bader_charge_e": 1.91}}], "change_in_the_fault's_energy_for_each_percent_of_those_sites_mJ_per_m2": {"about": "It's an estimate for dilute guests spread at random, with no segregation. One part sums the energies on the 6 atomic planes of Au nearest the fault, and is uncertain by about 0.7, from the reference alone. The other is from the fault's own stress, as each per cent changes the lattice by +0.068%, taken as alike along all axes.", "r2SCAN": 3.8, "its_parts": {"from_the_sites": 2.1, "from_the_lattice": 1.7}}, "relaxation_volume_at_the_reference_from_the_cell's_pressure_r2SCAN_ang3": 3.6, "clean_fault_r2SCAN": {"energy_mJ_per_m2": 76.1, "expansion_along_the_normal_ang": 0.09, "volume_for_each_site_ang3": 17.62}, "perfect_crystal_r2SCAN": {"space_group": "Fm-3m (225)", "unstrained_cell_to_which_the_indices_refer": {"a_ang": 4.124, "b_ang": 4.124, "c_ang": 4.124, "alpha": 90.0, "beta": 90.0, "gamma": 90.0}, "bulk_modulus_at_fixed_shape_and_sites_GPa": 154}, "structures_r2SCAN": {"about": "The atoms are those nearest the guest, in Å from it, with z along the fault's normal.", "cell_ang": [[8.749, -5.051, 0.0], [0.0, 10.103, 0.0], [0.802, 0.463, 21.524]], "at_a_height_of_-1.23_ang": ["Zr 0.000 0.000 0.000", "Au 0.809 -1.249 2.436", "Au -0.677 1.325 2.436", "Au 1.450 -2.512 -0.035", "Au -1.450 2.512 -0.035", "Au 1.448 2.521 -0.060", "Au 2.907 -0.007 -0.060", "Au -1.449 -2.526 -0.061", "Au -2.912 0.008 -0.061", "Au -1.446 -0.835 -2.417", "Au 1.448 -0.839 -2.420", "Au -0.003 1.673 -2.420", "Au -2.079 -1.201 2.377", "Au 2.222 1.283 2.382", "Au 0.000 -3.380 -2.452", "Au -2.927 1.690 -2.452", "Au 2.925 1.689 -2.465", "Au -0.656 -3.754 2.420", "Au -3.578 1.309 2.420", "Au 3.724 -1.228 2.420", "Au 0.799 3.839 2.420", "Au -0.659 -0.380 4.812", "Au 2.271 -3.768 2.413", "Au -2.128 3.850 2.413", "Au 4.369 2.522 -0.058", "Au -0.005 5.049 -0.045", "Au 4.371 -2.529 -0.045", "Au 2.916 -3.369 -2.442", "Au -1.459 4.210 -2.442", "Au -4.383 -0.847 -2.450"], "at_the_reference": ["Zr 0.000 0.000 0.000", "Au 1.451 -2.513 0.000", "Au -1.451 2.513 0.000", "Au 1.452 2.515 -0.001", "Au 2.904 0.000 -0.001", "Au -1.452 -2.515 0.001", "Au -2.904 0.000 0.001", "Au 1.453 0.839 2.376", "Au -1.453 -0.839 -2.376", "Au -0.001 -1.681 2.377", "Au 1.457 -0.840 -2.377", "Au -1.457 0.840 2.377", "Au 0.001 1.681 -2.377", "Au 2.927 1.690 -2.400", "Au -2.927 -1.690 2.400", "Au -0.001 -3.380 -2.398", "Au 2.928 -1.689 2.398", "Au -2.928 1.689 -2.398", "Au 0.001 3.380 2.398", "Au -4.375 -2.526 0.000", "Au 0.000 -5.051 0.000", "Au -4.375 2.526 0.000", "Au 2.919 3.369 2.386", "Au -4.377 -0.843 -2.386", "Au 4.377 0.843 2.386", "Au -2.919 -3.369 -2.386", "Au 1.457 -0.842 4.769", "Au 0.001 -1.683 -4.769", "Au -0.001 1.683 4.769", "Au -1.457 0.842 -4.769"]}, "run_times": ["r²SCAN relaxation of the perfect crystal, in the DFT code (1 atoms): 12 s on 8 vCPUs (AMD EPYC).", "r²SCAN single points of the perfect crystal, in the DFT code (9 atoms): 137 s on 8 vCPUs (AMD EPYC).", "r²SCAN relaxations and single points along a slip, in the DFT code, 2 runs (9 atoms): 99 to 1,285 s each on 16 vCPUs (AMD EPYC).", "a search of a guest's sites and forms on the learned potential PET-MAD (108 atoms): 44 s on 16 vCPUs (AMD EPYC).", "r²SCAN runs of the wide cell without a guest, in the DFT code, 2 runs (108 atoms): 128 to 742 s each on 16 vCPUs (AMD EPYC, Intel Xeon 6975P-C).", "r²SCAN relaxation and single point of a guest at one site, in the DFT code, 5 runs (108 atoms): 1,700 to 2,571 s each on 16 vCPUs (AMD EPYC, Intel Xeon, Intel Xeon 6975P-C).", "PBEsol search for the perfect crystal's volume, in the DFT code (1 atoms): 5 s on 8 vCPUs (AMD EPYC).", "PBEsol single points on r²SCAN's structures, in the DFT code, 3 runs (108 atoms): 375 to 634 s each on 16 vCPUs (AMD EPYC, AMD EPYC 9755, Intel Xeon).", "RPBE search for the perfect crystal's volume, in the DFT code (1 atoms): 5 s on 8 vCPUs (AMD EPYC).", "RPBE single points on r²SCAN's structures, in the DFT code, 3 runs (108 atoms): 559 to 1,767 s each on 16 vCPUs (AMD EPYC, Intel Xeon)."]}